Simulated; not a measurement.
{"material": "amorphous Al₄₉Si₃₉La₁₂ oxide", "family": "silicate, aluminate and oxynitride glasses", "design": {"Al": 49, "Mg": 0, "Sr": 0, "La": 12, "Y": 0, "Sc": 0, "Ta": 0, "Ti": 0, "nitrogen": 0}, "nominal_atomic_percent": {"Al": 18.18, "Si": 14.47, "La": 4.45, "O": 62.89}, "method": "One small cell of this glass, which a learned potential quenched from the melt. r²SCAN in the DFT code relaxed the atoms without spin, in a cell whose volume the potential had set, and HSE06 was run on the result. A gap lies between a cell's highest filled and lowest empty levels at Γ, so tail and defect states count. The formation energy is from the elements' crystals and O₂ and N₂ molecules, with no correction. The quench is many orders of magnitude faster than any real melt's, and the glass has no hydrogen or pores, so a deposited film may be denser or lighter. This composition may crystallise or unmix when it is really melted.", "check_against_measurements": "None of these values has been checked against measurements.", "atoms_in_the_cell": {"Al": 14, "La": 4, "O": 49, "Si": 11}, "shows_crystalline_order": false, "formation_energy_ev_per_atom": -3.135, "r2scan_gap_ev": 3.854, "hse06_gap_ev": 5.3, "relaxation": {"converged": true, "steps": 8, "energy_change_ev": -0.093, "largest_force_left_ev_per_angstrom": 0.023}, "structure_from_the_learned_potential": {"cubic_cell_side_angstrom": 10.223, "positions_angstrom": {"Al": [[7.121, 6.594, 2.978], [3.385, 7.731, 0.432], [3.689, 4.521, 0.391], [8.65, 1.453, 8.221], [8.151, 4.302, 9.579], [7.807, 1.449, 2.933], [5.284, 9.8, 9.251], [5.924, 2.778, 9.584], [8.428, 0.005, 5.705], [7.556, 7.222, 8.685], [0.841, 4.444, 9.103], [0.125, 1.113, 3.943], [0.218, 0.559, 1.183], [1.22, 8.649, 2.67]], "La": [[3.745, 4.312, 6.866], [3.839, 0.724, 1.816], [5.448, 8.192, 6.511], [3.802, 6.383, 3.372]], "O": [[5.604, 5.717, 5.68], [0.349, 6.618, 1.316], [2.625, 9.743, 5.803], [6.271, 8.448, 8.711], [8.0, 0.119, 7.36], [0.636, 4.615, 2.962], [9.515, 2.306, 6.947], [1.916, 0.458, 8.046], [2.707, 8.098, 2.017], [4.514, 3.829, 9.196], [1.797, 1.055, 0.448], [1.063, 7.883, 6.916], [10.204, 9.848, 5.331], [7.01, 9.378, 4.994], [6.576, 2.662, 3.053], [5.847, 7.794, 3.347], [9.899, 1.049, 9.514], [7.956, 6.198, 4.417], [1.534, 2.918, 8.729], [1.39, 7.93, 4.266], [1.868, 4.585, 0.529], [1.825, 5.491, 8.089], [2.405, 7.749, 9.241], [7.547, 2.72, 8.821], [9.678, 4.348, 0.397], [3.518, 6.921, 6.887], [7.177, 5.661, 9.271], [4.434, 10.04, 7.682], [3.535, 2.063, 6.559], [5.988, 5.272, 2.681], [7.549, 6.961, 6.893], [9.406, 1.532, 2.186], [7.839, 4.308, 6.237], [1.243, 0.186, 2.85], [6.983, 10.187, 2.46], [6.802, 3.651, 0.686], [8.608, 1.269, 4.491], [5.436, 1.175, 9.966], [4.377, 3.462, 1.695], [3.999, 6.151, 0.906], [0.21, 4.483, 5.652], [2.656, 4.689, 4.639], [4.37, 9.16, 0.364], [8.096, 7.251, 1.75], [9.028, 7.726, 9.511], [9.513, 4.545, 8.202], [4.681, 10.045, 3.75], [1.156, 2.435, 4.329], [10.128, 9.004, 1.372]], "Si": [[7.25, 5.76, 5.793], [2.178, 7.074, 7.813], [1.175, 4.024, 4.411], [5.972, 3.775, 2.089], [9.336, 7.636, 0.84], [3.147, 0.574, 6.971], [1.277, 1.412, 9.149], [0.535, 5.013, 1.426], [6.141, 9.407, 3.584], [9.338, 3.873, 6.695], [1.266, 8.836, 5.615]]}}, "structure_relaxed_by_dft": {"cubic_cell_side_angstrom": 10.223, "positions_angstrom": {"Al": [[7.15, 6.561, 2.994], [3.377, 7.748, 0.446], [3.728, 4.544, 0.372], [8.646, 1.465, 8.188], [8.177, 4.305, 9.587], [7.787, 1.415, 2.902], [5.259, 9.815, 9.288], [5.94, 2.789, 9.592], [8.409, 0.022, 5.694], [7.541, 7.236, 8.721], [0.854, 4.422, 9.078], [0.104, 1.145, 3.926], [0.216, 0.552, 1.192], [1.231, 8.679, 2.713]], "La": [[3.772, 4.308, 6.831], [3.905, 0.773, 1.859], [5.439, 8.23, 6.527], [3.816, 6.392, 3.379]], "O": [[5.584, 5.688, 5.674], [0.377, 6.591, 1.184], [2.605, 9.751, 5.824], [6.226, 8.445, 8.747], [7.953, 0.149, 7.34], [0.655, 4.669, 2.935], [9.519, 2.314, 6.92], [1.896, 0.438, 8.065], [2.677, 8.069, 2.031], [4.549, 3.852, 9.179], [1.789, 1.047, 0.456], [1.046, 7.88, 6.939], [10.189, 9.864, 5.346], [7.026, 9.359, 4.969], [6.486, 2.565, 3.021], [5.866, 7.759, 3.32], [9.882, 1.058, 9.497], [7.952, 6.219, 4.463], [1.55, 2.897, 8.715], [1.387, 7.948, 4.293], [1.907, 4.576, 0.499], [1.856, 5.481, 8.08], [2.462, 7.742, 9.214], [7.549, 2.738, 8.805], [9.726, 4.289, 0.371], [3.506, 6.927, 6.844], [7.228, 5.684, 9.351], [4.411, 10.047, 7.719], [3.529, 2.046, 6.56], [6.021, 5.227, 2.719], [7.471, 6.953, 6.935], [9.389, 1.534, 2.165], [7.822, 4.315, 6.264], [1.235, 0.21, 2.859], [6.991, 10.144, 2.43], [6.822, 3.641, 0.701], [8.593, 1.282, 4.47], [5.447, 1.19, 10.001], [4.381, 3.473, 1.678], [4.02, 6.17, 0.92], [0.177, 4.497, 5.619], [2.64, 4.7, 4.636], [4.344, 9.202, 0.416], [8.146, 7.181, 1.763], [8.993, 7.822, 9.527], [9.526, 4.556, 8.188], [4.694, 9.988, 3.735], [1.139, 2.471, 4.284], [10.129, 8.98, 1.43]], "Si": [[7.225, 5.76, 5.818], [2.19, 7.066, 7.792], [1.16, 4.056, 4.394], [5.973, 3.75, 2.086], [9.354, 7.629, 0.833], [3.128, 0.57, 7.0], [1.262, 1.403, 9.163], [0.571, 5.0, 1.382], [6.165, 9.362, 3.566], [9.331, 3.885, 6.686], [1.238, 8.844, 5.647]]}}, "run_times": ["a learned potential's quench at 7 K/ps in LAMMPS, 4 melts to a run, 4 runs (399 to 404 atoms): 5,442 to 5,492 s each on 4 vCPUs (AMD EPYC).", "a learned potential's quench of 6 small cells in LAMMPS (81 atoms): 210 s on 4 vCPUs (AMD EPYC).", "r²SCAN relaxation, 6 runs (78 to 81 atoms): 26 to 59 s each on 16 vCPUs (AMD EPYC, Intel Xeon).", "r²SCAN single point, 6 runs (78 to 81 atoms): 5 to 16 s each on 16 vCPUs (AMD EPYC, Intel Xeon).", "HSE06 single point, 6 runs (78 to 81 atoms): 12 to 23 s each on 16 vCPUs (AMD EPYC)."]}